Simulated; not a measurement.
{"series": "Wet etching by peracetic acid with HF, as an oxidant, with 3 further water molecules: Ge–SiH₃, with H or SiH₃ on the centre", "what_changes": "the number of SiH₃ groups on the centre", "about": "These values are gathered from the members' own records, and the series may have further members that aren't given here. A pair of members is compared in the methods that have both. The methods disagree on it if two put it in opposite orders, each by more than any stated margin, and it's otherwise too close to tell if one is within that margin. Signs are counted likewise. A percentage is null where the mean size is within the margin. Agreement between methods doesn't show that they're right.", "quantities": [{"quantity": "the free-energy barrier at 25 °C, in kJ/mol, as the largest rise from the separate reactants, their complex or an intermediate", "methods_and_checks": ["Each cluster is a free molecule, whose name gives the bond that breaks after a dash, or as atoms 1 and 2 of its SMILES, and one step's rate isn't a film's etch rate. The functionals' values are def2-TZVPD single points by PySCF 2.15.1, in SMD water unless another continuum is named, on B3LYP-D4's structures, which a learned potential proposed, and with B3LYP-D4's vibrations. Any CCSD(T) is Psi4 1.11's DLPNO, with MP2's correction to the basis limit and ωB97M-V's solvation. The separate reactants are the cluster alone, and the etchant with its waters, each at 1 mol/L but for water, which is pure. Every method's barrier is along the path whose top is the lowest found by ωB97M-V, though it may start from a minimum beside that path, and every method's highest free energy is on that same path, which needn't be the lowest by the other methods. These calculations missed their check against measurements. ωB97M-V's barriers are 13 kJ/mol (17%) off on average for molecules in water, and order 49 of 53 clearly different pairs rightly, but its differences are about as far off as the measured ones are large. Against films' etch rates it's 27 kJ/mol (30%) off for Si, Ge and their compounds, and 44 (54%) too low for metals' oxides. It orders only 24 of 35 clear pairs of films rightly, and wrongly makes nitride faster than silica in dilute HF, and Ge slower than Si in H₂O₂.", "In our oxidations by peroxides, ωB97M-V is on average 14 kJ/mol (about 12% of the barrier) above CCSD(T) at 100 highest saddles whose O–O is over 1.7 Å, by up to 49, but on average level with it at 292 shorter ones. So a barrier with a long O–O is probably too high, and its choice between two mechanisms with unlike O–O lengths is unreliable.", "The products' complex is the lowest oxidised form that was found, which may lie further steps beyond the last saddle.", "The etchant's parts start together, and the cost of bringing them together from a dilute bath is left out."], "members": [{"member": "GeH₃–SiH₃", "note": "Oxidation in one step. Its zero leaves out the coming together of C₂H₄O₃ and HF from a dilute bath, whose free energy is +7 kJ/mol by ωB97M-V at 1 mol/L, from three waters round each.", "ωB97M-V": 120.3, "PBE0-D3(BJ)": 104.1, "r²SCAN-D4": 74.6, "LC-ωPBE-D3(BJ)": 138.0, "ωB97M-V in C-PCM": 132.5}, {"member": "GeH₂(SiH₃)–SiH₃", "note": "Oxidation in one step. Its zero leaves out the coming together of C₂H₄O₃ and HF from a dilute bath, whose free energy is +7 kJ/mol by ωB97M-V at 1 mol/L, from three waters round each.", "ωB97M-V": 111.1, "PBE0-D3(BJ)": 97.4, "r²SCAN-D4": 71.1, "LC-ωPBE-D3(BJ)": 128.9, "ωB97M-V in C-PCM": 117.7}, {"member": "GeH(SiH₃)₂–SiH₃", "note": "Oxidation in one step. Its zero leaves out the coming together of C₂H₄O₃ and HF from a dilute bath, whose free energy is +7 kJ/mol by ωB97M-V at 1 mol/L, from three waters round each.", "ωB97M-V": 118.4, "PBE0-D3(BJ)": 103.7, "r²SCAN-D4": 79.2, "LC-ωPBE-D3(BJ)": 132.6, "ωB97M-V in C-PCM": 128.5}], "agreement": {"margin": 4.0, "all methods": {"on_each_member's_sign": {"agree": 3, "disagree": 0}, "on_each_pair's_order": {"agree": 0, "disagree": 1, "too_close_to_tell": 2}}, "PBE0-D3(BJ) against ωB97M-V": {"on_each_member's_sign": {"agree": 3, "disagree": 0}, "on_each_pair's_order": {"agree": 2, "disagree": 0, "too_close_to_tell": 1}, "mean_difference": -14.9, "mean_absolute_difference_as_percent_of_the_mean_size": 12.8, "mean_absolute_difference_in_changes_between_members_as_percent_of_their_mean_size": 27.2}, "r²SCAN-D4 against ωB97M-V": {"on_each_member's_sign": {"agree": 3, "disagree": 0}, "on_each_pair's_order": {"agree": 1, "disagree": 0, "too_close_to_tell": 2}, "mean_difference": -41.6, "mean_absolute_difference_as_percent_of_the_mean_size": 35.7, "mean_absolute_difference_in_changes_between_members_as_percent_of_their_mean_size": 70.7}, "LC-ωPBE-D3(BJ) against ωB97M-V": {"on_each_member's_sign": {"agree": 3, "disagree": 0}, "on_each_pair's_order": {"agree": 1, "disagree": 0, "too_close_to_tell": 2}, "mean_difference": 16.6, "mean_absolute_difference_as_percent_of_the_mean_size": 14.2, "mean_absolute_difference_in_changes_between_members_as_percent_of_their_mean_size": 39.1}, "ωB97M-V in C-PCM against ωB97M-V": {"on_each_member's_sign": {"agree": 3, "disagree": 0}, "on_each_pair's_order": {"agree": 2, "disagree": 0, "too_close_to_tell": 1}, "mean_difference": 9.63, "mean_absolute_difference_as_percent_of_the_mean_size": 8.3, "mean_absolute_difference_in_changes_between_members_as_percent_of_their_mean_size": 60.9}}}, {"quantity": "the path's highest free energy above the separate reactants at 25 °C, in kJ/mol", "methods_and_checks": ["Each cluster is a free molecule, whose name gives the bond that breaks after a dash, or as atoms 1 and 2 of its SMILES, and one step's rate isn't a film's etch rate. The functionals' values are def2-TZVPD single points by PySCF 2.15.1, in SMD water unless another continuum is named, on B3LYP-D4's structures, which a learned potential proposed, and with B3LYP-D4's vibrations. Any CCSD(T) is Psi4 1.11's DLPNO, with MP2's correction to the basis limit and ωB97M-V's solvation. The separate reactants are the cluster alone, and the etchant with its waters, each at 1 mol/L but for water, which is pure. Every method's barrier is along the path whose top is the lowest found by ωB97M-V, though it may start from a minimum beside that path, and every method's highest free energy is on that same path, which needn't be the lowest by the other methods. These calculations missed their check against measurements. ωB97M-V's barriers are 13 kJ/mol (17%) off on average for molecules in water, and order 49 of 53 clearly different pairs rightly, but its differences are about as far off as the measured ones are large. Against films' etch rates it's 27 kJ/mol (30%) off for Si, Ge and their compounds, and 44 (54%) too low for metals' oxides. It orders only 24 of 35 clear pairs of films rightly, and wrongly makes nitride faster than silica in dilute HF, and Ge slower than Si in H₂O₂.", "In our oxidations by peroxides, ωB97M-V is on average 14 kJ/mol (about 12% of the barrier) above CCSD(T) at 100 highest saddles whose O–O is over 1.7 Å, by up to 49, but on average level with it at 292 shorter ones. So a barrier with a long O–O is probably too high, and its choice between two mechanisms with unlike O–O lengths is unreliable.", "The products' complex is the lowest oxidised form that was found, which may lie further steps beyond the last saddle.", "The etchant's parts start together, and the cost of bringing them together from a dilute bath is left out."], "members": [{"member": "GeH₃–SiH₃", "ωB97M-V": 120.3, "PBE0-D3(BJ)": 104.1, "r²SCAN-D4": 74.6, "LC-ωPBE-D3(BJ)": 138.0, "ωB97M-V in C-PCM": 132.5}, {"member": "GeH₂(SiH₃)–SiH₃", "ωB97M-V": 111.1, "PBE0-D3(BJ)": 97.4, "r²SCAN-D4": 71.1, "LC-ωPBE-D3(BJ)": 128.9, "ωB97M-V in C-PCM": 117.7}, {"member": "GeH(SiH₃)₂–SiH₃", "ωB97M-V": 118.4, "PBE0-D3(BJ)": 103.7, "r²SCAN-D4": 79.2, "LC-ωPBE-D3(BJ)": 132.6, "ωB97M-V in C-PCM": 128.5}], "agreement": {"margin": 4.0, "all methods": {"on_each_member's_sign": {"agree": 3, "disagree": 0}, "on_each_pair's_order": {"agree": 0, "disagree": 1, "too_close_to_tell": 2}}, "PBE0-D3(BJ) against ωB97M-V": {"on_each_member's_sign": {"agree": 3, "disagree": 0}, "on_each_pair's_order": {"agree": 2, "disagree": 0, "too_close_to_tell": 1}, "mean_difference": -14.9, "mean_absolute_difference_as_percent_of_the_mean_size": 12.8, "mean_absolute_difference_in_changes_between_members_as_percent_of_their_mean_size": 27.2}, "r²SCAN-D4 against ωB97M-V": {"on_each_member's_sign": {"agree": 3, "disagree": 0}, "on_each_pair's_order": {"agree": 1, "disagree": 0, "too_close_to_tell": 2}, "mean_difference": -41.6, "mean_absolute_difference_as_percent_of_the_mean_size": 35.7, "mean_absolute_difference_in_changes_between_members_as_percent_of_their_mean_size": 70.7}, "LC-ωPBE-D3(BJ) against ωB97M-V": {"on_each_member's_sign": {"agree": 3, "disagree": 0}, "on_each_pair's_order": {"agree": 1, "disagree": 0, "too_close_to_tell": 2}, "mean_difference": 16.6, "mean_absolute_difference_as_percent_of_the_mean_size": 14.2, "mean_absolute_difference_in_changes_between_members_as_percent_of_their_mean_size": 39.1}, "ωB97M-V in C-PCM against ωB97M-V": {"on_each_member's_sign": {"agree": 3, "disagree": 0}, "on_each_pair's_order": {"agree": 2, "disagree": 0, "too_close_to_tell": 1}, "mean_difference": 9.63, "mean_absolute_difference_as_percent_of_the_mean_size": 8.3, "mean_absolute_difference_in_changes_between_members_as_percent_of_their_mean_size": 60.9}}}]}